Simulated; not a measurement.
{"title": "Ordered monolayers of R–SH (R = phenyl) on bare monoclinic ZrO₂(-111)", "method": "Plane-wave PAW DFT in VASP 6.6.1, at 0 K with no vibrations. rev-vdW-DF2 relaxed the structures, and r²SCAN+rVV10, optB88-vdW and BEEF-vdW are single points on those. The three vdW-DFs use VASP's recommended PAW datasets at 500 eV, and r²SCAN+rVV10 harder ones at 600 eV. The single points have real-space projectors, a dipole correction and on a metal a finer mesh of k-points than the relaxations. Smearing is Gaussian, of 0.15 eV on a metal and otherwise 0.03, and energies are extrapolated to none. At each density, rigid molecules with extended chains were packed from random starts, the learned potential PET-MAD-S with D3 relaxed and varied the best of those, and DFT relaxed the lowest few. The free molecule is the lowest of up to four conformers, with its chain extended. A second search on the potential began from the lowest arrangements of the heads and their protons that it had found with ethyl tails.", "known_errors": "This kind of calculation missed our marks against measured monolayers, each of which was compared at its measured density, or else at the one with the lowest energy per molecule. For 33 layers the change of work function was off by 0.5 to 0.6 eV (69 to 87%, by the functional), mostly too negative, which is about as poor as guessing one value. Only 8 of those were measured from a clean face, and there rev-vdW-DF2 was off by 0.4 eV (56%). The tilts of 22 were off by 23° (109%), mostly too large. The thicknesses of 13 were off by 18%, and the densities of 18 by 19%, both mostly too small. The energies are unchecked. A second, harder search of 55 random layers found a packing over 0.1 eV lower for 3 of them, by up to 0.3 eV (16%). It moved their changes of work function, which depend strongly on the packing, by about 0.14 eV (12%) on average, and by up to 1.6 eV. Finer k-points moved 16 layers' energies by at most 0.02 eV (0.3% on average). The layer is a perfect crystal with at most three molecules in its cell, on a flat face. So small a cell can space the heads unevenly, which overstates a layer's crowding. A real layer has disordered chains, domains and pinholes, and may rebuild the face, as thiolates do on Cu, Ag and Au by binding adatoms. The search started from the stated form of the head, with acidic protons free to move, so another form may be lower. No barrier to forming the layer, or to its falling apart, was calculated. The energies leave out the entropy that a gas loses on binding, and any solvent, so they don't by themselves say which density forms. ", "face": {"name": "bare monoclinic ZrO₂(-111)", "made": "The slab was cut from the bulk crystal, with 3 trilayers, of which the lowest is held. Its back is bare and relaxed. It keeps the lattice constants of r²SCAN+rVV10, and was relaxed again in each layer's own cell."}, "molecule": {"formula": "C₆H₆S", "smiles": "Sc1ccccc1", "R": "phenyl"}, "equation": "R–SH → RS* + H*", "notation": "* marks what is on the face, and a negative energy is downhill from the clean face and the gas. The H* is on one of the face's anions. A tilt is from the face's normal, and the thickness runs from the clean face's highest atom to each molecule's highest, both other than H, and is averaged over the cell's molecules. The change of work function is that of the vacuum level over the face, against that under the slab. It leaves out band bending.", "layers": [{"molecules_per_nm²": 4.51, "area_per_molecule_Å²": 22.2, "molecules_in_the_cell": 2, "k_points": "3×3", "energy_of_the_equation_per_molecule_eV": {"rev-vdW-DF2": -1.29, "r²SCAN+rVV10": -1.44, "optB88-vdW": -1.49, "BEEF-vdW": -0.78}, "energy_per_area_in_rev-vdW-DF2_eV_per_nm²": -5.8, "change_of_work_function_eV": {"rev-vdW-DF2": -1.02, "r²SCAN+rVV10": -0.99, "optB88-vdW": -1.0, "BEEF-vdW": -0.92}, "tilt_of_each_tail_degrees": [43, 45], "thickness_Å": 5.1, "each_molecule's_bonds_to_the_face_Å": ["S–Zr 2.83", "S–Zr 2.60"], "packings_relaxed_with_the_potential": 343, "DFT's_other_packings_above_it_eV_per_molecule": [0.21, 0.3], "notes_on_the_results": {"doubts": ["Protons moved as it relaxed. In each cell the molecules have given 1 to the face, where by the equation they give 2. The values are of the relaxed structure."]}}, {"molecules_per_nm²": 2.25, "area_per_molecule_Å²": 44.3, "molecules_in_the_cell": 1, "k_points": "3×3", "energy_of_the_equation_per_molecule_eV": {"rev-vdW-DF2": -1.9, "r²SCAN+rVV10": -2.15, "optB88-vdW": -2.05, "BEEF-vdW": -1.39}, "energy_per_area_in_rev-vdW-DF2_eV_per_nm²": -4.3, "change_of_work_function_eV": {"rev-vdW-DF2": -0.51, "r²SCAN+rVV10": -0.47, "optB88-vdW": -0.5, "BEEF-vdW": -0.43}, "tilt_of_each_tail_degrees": [57], "thickness_Å": 3.5, "each_molecule's_bonds_to_the_face_Å": ["S–Zr 2.69, S–Zr 2.87"], "packings_relaxed_with_the_potential": 165}], "between_the_densities": {"molecules_per_nm²_with_the_lowest_energy_per_molecule": {"rev-vdW-DF2": 2.25, "r²SCAN+rVV10": 2.25, "optB88-vdW": 2.25, "BEEF-vdW": 2.25}, "one_density_is_within_0.05_eV_of_the_lowest_in_every_method": true, "energy_of_each_added_molecule_eV": {"from 2.25 to 4.51 per nm²": {"rev-vdW-DF2": -0.7, "r²SCAN+rVV10": -0.7, "optB88-vdW": -0.9, "BEEF-vdW": -0.2}}, "note": "An added molecule's energy is a small difference between two layers, which magnifies their errors several times."}, "structure_of_one_layer": {"molecules_per_nm²": 4.51, "cell_Å": [[6.32, 3.705, 0.0], [-5.65, 3.705, 0.0], [0.0, 0.0, 36.0]], "atoms_Å": ["O -3.97 3.23 1.00 held", "O 5.03 4.15 1.45 held", "O -1.21 4.24 1.54 held", "Zr -2.44 2.35 1.90 held", "O 2.58 4.36 1.93 held", "Zr 3.83 2.60 2.15 held", "Zr 0.66 3.83 2.43 held", "O 1.80 2.03 2.14 held", "Zr 0.59 0.35 2.43 held", "O 0.23 5.85 2.95 held", "O -0.56 2.26 3.15 held", "O -3.38 3.10 3.50 held", "O 3.76 2.95 4.15", "O 1.04 3.91 4.52", "O 0.25 0.31 4.75", "Zr -0.11 5.77 5.07", "O -1.39 4.17 5.26", "Zr -0.27 2.30 5.33", "Zr -3.37 3.56 5.51", "O -2.23 1.72 5.58", "Zr 2.80 3.86 5.78", "O 1.81 1.87 6.10", "O 1.65 5.69 6.31", "O 4.56 2.97 6.66", "O -0.25 2.71 7.38", "O -3.04 3.61 7.70", "O 2.45 3.74 7.90", "Zr 1.50 1.75 8.26", "O 0.25 0.16 8.69", "Zr 2.05 5.73 8.56", "Zr 4.53 3.28 8.65", "O 0.06 5.17 8.78", "Zr -1.26 3.58 8.97", "O -2.21 1.59 9.14", "O -2.37 5.44 9.37", "O 0.55 2.71 9.92", "S -1.38 3.21 11.77", "C -2.47 3.92 13.00", "C -2.34 3.43 14.31", "C -3.14 3.95 15.33", "C -4.08 4.94 15.04", "C -4.23 5.40 13.73", "C -3.42 4.90 12.70", "H -1.61 2.64 14.52", "H -3.03 3.58 16.35", "H -4.72 5.34 15.83", "H -4.98 6.15 13.49", "H -3.53 5.26 11.68", "S 2.20 5.43 11.14", "C 0.94 5.94 12.26", "C -0.01 6.94 11.99", "C -0.93 7.32 12.97", "C -0.90 6.75 14.24", "C 0.06 5.78 14.53", "C 0.97 5.38 13.55", "H 0.04 7.49 11.05", "H -1.68 8.08 12.72", "H -1.63 7.05 15.00", "H 0.11 5.32 15.53", "H 1.73 4.62 13.78", "H -0.35 4.06 12.03", "H 1.11 3.40 10.38"]}, "run_times": ["rev-vdW-DF2 relaxation of a molecule in VASP, with the learned potential PET-MAD-S choosing the steps (13 atoms): 258 s on 32 vCPUs (AMD EPYC).", "single points of a molecule in VASP, in rev-vdW-DF2, optB88-vdW, BEEF-vdW (13 atoms): 193 s on 32 vCPUs (AMD EPYC).", "single points of a molecule in VASP, in r²SCAN+rVV10 (13 atoms): 223 s on 32 vCPUs (AMD EPYC).", "search over packings with the learned potential PET-MAD-S and D3, 6 runs (54 to 62 atoms): 252 to 481 s each on 32 vCPUs (AMD EPYC, Intel Xeon).", "rev-vdW-DF2 relaxation in VASP, with the learned potential PET-MAD-S choosing the steps, 3 runs (62 atoms): 474 to 672 s each on 32 vCPUs (AMD EPYC).", "rev-vdW-DF2 relaxation in VASP, with the learned potential PET-MAD-S choosing the steps, 4 runs (36 to 49 atoms): 583 to 885 s each on 16 vCPUs (AMD EPYC).", "single points in VASP, in rev-vdW-DF2, optB88-vdW, BEEF-vdW (62 atoms): 382 s on 32 vCPUs (Intel Xeon).", "single points in VASP, in r²SCAN+rVV10, 3 runs (36 to 62 atoms): 507 to 706 s each on 32 vCPUs (AMD EPYC, Intel Xeon).", "single points in VASP, in rev-vdW-DF2, with spin (62 atoms): 268 s on 32 vCPUs (AMD EPYC).", "single points in VASP, in rev-vdW-DF2, optB88-vdW, BEEF-vdW, 2 runs (36 to 49 atoms): 574 to 695 s each on 16 vCPUs (AMD EPYC, Intel Xeon).", "search over packings with the learned potential PET-MAD-S and D3, 6 runs (45 to 49 atoms): 152 to 198 s each on 16 vCPUs (AMD EPYC, Intel Xeon).", "single points in VASP, in rev-vdW-DF2, with spin (49 atoms): 540 s on 16 vCPUs (AMD EPYC)."]}